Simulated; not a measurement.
{"series": "Adsorption of Mo(C6H6)2 on TiN(111)", "what_changes": "how the surface is ended", "about": "These values are gathered from the members' own records, and the series may have further members that aren't given here. A pair of members is compared in the methods that have both. The methods disagree on it if two put it in opposite orders, each by more than any stated margin, and it's otherwise too close to tell if one is within that margin. Signs are counted likewise. A percentage is null where the mean size is within the margin. Agreement between methods doesn't show that they're right.", "quantities": [{"quantity": "adsorption energy, in eV", "methods_and_checks": ["Plane-wave PAW DFT, with one adsorbate in a periodic slab's cell. A learned potential proposed the poses, r²SCAN+rVV10 relaxed the best, and the other functionals took its lowest structure, which they relaxed again on metals and left as it was elsewhere, so another form may be lower in them. Each value is for the lowest structure found in which the adsorbate stays whole, counted from the clean slab and the free adsorbate, and is negative for binding. A member that reacted in every start, or in effect in its lowest structure, is missing. Reactions weren't searched for and no barrier was calculated, so a member with no remark on a lower product may be only metastable too. Members can also differ in their cell, as each one's coverage shows, and unlike surfaces in their slab's thickness and in how fully they're ended."], "members": [{"member": "TiN(111), with a full layer of NH in the places of the next N", "note": "1.1 per nm²; no bond to the surface; its class is unchecked against measurements", "r²SCAN+rVV10": -0.66, "rev-vdW-DF2": -0.54, "vdW-DF2": -0.56}, {"member": "TiN(111), with a full layer of O in the places of the next N", "note": "1.1 per nm²; no bond to the surface; its class is unchecked against measurements", "r²SCAN+rVV10": -1.42, "rev-vdW-DF2": -1.31, "vdW-DF2": -1.34}, {"member": "TiN(111), with a full layer of O in the places of the next N, and H on one O in three", "note": "1.1 per nm²; no bond to the surface; its class is unchecked against measurements", "r²SCAN+rVV10": -1.01, "rev-vdW-DF2": -0.89, "vdW-DF2": -0.87}], "agreement": {"margin": 0.05, "all methods": {"on_each_member's_sign": {"agree": 3, "disagree": 0}, "on_each_pair's_order": {"agree": 3, "disagree": 0}}, "rev-vdW-DF2 against r²SCAN+rVV10": {"on_each_member's_sign": {"agree": 3, "disagree": 0}, "on_each_pair's_order": {"agree": 3, "disagree": 0}, "mean_difference": 0.117, "mean_absolute_difference_as_percent_of_the_mean_size": 11.3, "mean_absolute_difference_in_changes_between_members_as_percent_of_their_mean_size": 1.3}, "vdW-DF2 against r²SCAN+rVV10": {"on_each_member's_sign": {"agree": 3, "disagree": 0}, "on_each_pair's_order": {"agree": 3, "disagree": 0}, "mean_difference": 0.107, "mean_absolute_difference_as_percent_of_the_mean_size": 10.4, "mean_absolute_difference_in_changes_between_members_as_percent_of_their_mean_size": 7.9}}}]}